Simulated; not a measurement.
{"series": "Diffusion of Ru along the Σ13 (431)[-111] symmetric tilt boundary of metals", "what_changes": "the host", "about": "These values are gathered from the members' own records, and the series may have further members that aren't given here. A pair of members is compared in the methods that have both. The methods disagree on it if two put it in opposite orders, each by more than any stated margin, and it's otherwise too close to tell if one is within that margin. Signs are counted likewise. A percentage is null where the mean size is within the margin. Agreement between methods doesn't show that they're right.", "quantities": [{"quantity": "activation energy in the easiest direction, in eV", "methods_and_checks": ["r²SCAN forms and saddles in the DFT code, from a learned potential's search, with the other methods as single points on those structures, scaled to their own lattices. They're at 0 K, with one defect in a small periodic cell. Each activation energy counts from the lowest state in its own cell, so a boundary that binds the mover can have a higher one than the crystal and still carry more. H, B, C, N and O were made to travel only as interstitials. This sort missed its lab check, of activation energies in metals. Differences between guests in one metal were off by 0.41 eV, or 148% of their measured size. Differences between metals' self-diffusion were off by 0.50 eV, or 54% of their measured size. Most guests' measurements are of the triple product, which includes segregation, and were compared with the route's top over the guest in the perfect crystal. The median of three of our higher-energy boundaries stood for a polycrystal. Each was taken in its easiest direction, though a real polycrystal needs the harder ones too."], "members": [{"member": "Cu (fcc)", "r²SCAN": 1.7, "PBEsol": 1.78, "RPBE": 1.38}, {"member": "Mo (bcc)", "r²SCAN": 2.76, "PBEsol": 2.69, "RPBE": 2.55}], "agreement": {"margin": 0.05, "all methods": {"on_each_member's_sign": {"agree": 2, "disagree": 0}, "on_each_pair's_order": {"agree": 1, "disagree": 0}}, "PBEsol against r²SCAN": {"on_each_member's_sign": {"agree": 2, "disagree": 0}, "on_each_pair's_order": {"agree": 1, "disagree": 0}, "mean_difference": 0.005, "mean_absolute_difference_as_percent_of_the_mean_size": 3.4, "mean_absolute_difference_in_changes_between_members_as_percent_of_their_mean_size": 14.2}, "RPBE against r²SCAN": {"on_each_member's_sign": {"agree": 2, "disagree": 0}, "on_each_pair's_order": {"agree": 1, "disagree": 0}, "mean_difference": -0.265, "mean_absolute_difference_as_percent_of_the_mean_size": 11.9, "mean_absolute_difference_in_changes_between_members_as_percent_of_their_mean_size": 10.4}}}, {"quantity": "segregation energy of the lowest state, in eV (negative where it's bound)", "methods_and_checks": ["r²SCAN forms and saddles in the DFT code, from a learned potential's search, with the other methods as single points on those structures, scaled to their own lattices. They're at 0 K, with one defect in a small periodic cell. Each activation energy counts from the lowest state in its own cell, so a boundary that binds the mover can have a higher one than the crystal and still carry more. H, B, C, N and O were made to travel only as interstitials. This sort missed its lab check, of activation energies in metals. Differences between guests in one metal were off by 0.41 eV, or 148% of their measured size. Differences between metals' self-diffusion were off by 0.50 eV, or 54% of their measured size. Most guests' measurements are of the triple product, which includes segregation, and were compared with the route's top over the guest in the perfect crystal. The median of three of our higher-energy boundaries stood for a polycrystal. Each was taken in its easiest direction, though a real polycrystal needs the harder ones too."], "members": [{"member": "Cu (fcc)", "r²SCAN": -0.12, "PBEsol": -0.12, "RPBE": 0.01}, {"member": "Mo (bcc)", "r²SCAN": -0.89, "PBEsol": -0.83, "RPBE": -0.81}], "agreement": {"margin": 0.05, "all methods": {"on_each_member's_sign": {"agree": 1, "disagree": 0, "too_close_to_tell": 1}, "on_each_pair's_order": {"agree": 1, "disagree": 0}}, "PBEsol against r²SCAN": {"on_each_member's_sign": {"agree": 2, "disagree": 0}, "on_each_pair's_order": {"agree": 1, "disagree": 0}, "mean_difference": 0.03, "mean_absolute_difference_as_percent_of_the_mean_size": 5.9, "mean_absolute_difference_in_changes_between_members_as_percent_of_their_mean_size": 7.8}, "RPBE against r²SCAN": {"on_each_member's_sign": {"agree": 1, "disagree": 0, "too_close_to_tell": 1}, "on_each_pair's_order": {"agree": 1, "disagree": 0}, "mean_difference": 0.105, "mean_absolute_difference_as_percent_of_the_mean_size": 20.8, "mean_absolute_difference_in_changes_between_members_as_percent_of_their_mean_size": 6.5}}}, {"quantity": "activation energy in the easiest direction less the perfect crystal's, in eV", "methods_and_checks": ["r²SCAN forms and saddles in the DFT code, from a learned potential's search, with the other methods as single points on those structures, scaled to their own lattices. They're at 0 K, with one defect in a small periodic cell. Each activation energy counts from the lowest state in its own cell, so a boundary that binds the mover can have a higher one than the crystal and still carry more. H, B, C, N and O were made to travel only as interstitials. This sort missed its lab check, of activation energies in metals. Differences between guests in one metal were off by 0.41 eV, or 148% of their measured size. Differences between metals' self-diffusion were off by 0.50 eV, or 54% of their measured size. Most guests' measurements are of the triple product, which includes segregation, and were compared with the route's top over the guest in the perfect crystal. The median of three of our higher-energy boundaries stood for a polycrystal. Each was taken in its easiest direction, though a real polycrystal needs the harder ones too."], "members": [{"member": "Cu (fcc)", "r²SCAN": -0.7, "PBEsol": -0.78, "RPBE": -0.82}, {"member": "Mo (bcc)", "r²SCAN": -1.16, "PBEsol": -1.07, "RPBE": -0.95}], "agreement": {"margin": 0.05, "all methods": {"on_each_member's_sign": {"agree": 2, "disagree": 0}, "on_each_pair's_order": {"agree": 1, "disagree": 0}}, "PBEsol against r²SCAN": {"on_each_member's_sign": {"agree": 2, "disagree": 0}, "on_each_pair's_order": {"agree": 1, "disagree": 0}, "mean_difference": 0.005, "mean_absolute_difference_as_percent_of_the_mean_size": 9.1, "mean_absolute_difference_in_changes_between_members_as_percent_of_their_mean_size": 37.0}, "RPBE against r²SCAN": {"on_each_member's_sign": {"agree": 2, "disagree": 0}, "on_each_pair's_order": {"agree": 1, "disagree": 0}, "mean_difference": 0.045, "mean_absolute_difference_as_percent_of_the_mean_size": 17.7, "mean_absolute_difference_in_changes_between_members_as_percent_of_their_mean_size": 71.7}}}, {"quantity": "activation energy of that mover's dilute flux in the easiest direction less the perfect crystal's, in eV (with the segregation energy counted)", "methods_and_checks": ["r²SCAN forms and saddles in the DFT code, from a learned potential's search, with the other methods as single points on those structures, scaled to their own lattices. They're at 0 K, with one defect in a small periodic cell. Each activation energy counts from the lowest state in its own cell, so a boundary that binds the mover can have a higher one than the crystal and still carry more. H, B, C, N and O were made to travel only as interstitials. This sort missed its lab check, of activation energies in metals. Differences between guests in one metal were off by 0.41 eV, or 148% of their measured size. Differences between metals' self-diffusion were off by 0.50 eV, or 54% of their measured size. Most guests' measurements are of the triple product, which includes segregation, and were compared with the route's top over the guest in the perfect crystal. The median of three of our higher-energy boundaries stood for a polycrystal. Each was taken in its easiest direction, though a real polycrystal needs the harder ones too."], "members": [{"member": "Cu (fcc)", "r²SCAN": -0.82, "PBEsol": -0.91, "RPBE": -0.81}, {"member": "Mo (bcc)", "r²SCAN": -2.05, "PBEsol": -1.9, "RPBE": -1.76}], "agreement": {"margin": 0.05, "all methods": {"on_each_member's_sign": {"agree": 2, "disagree": 0}, "on_each_pair's_order": {"agree": 1, "disagree": 0}}, "PBEsol against r²SCAN": {"on_each_member's_sign": {"agree": 2, "disagree": 0}, "on_each_pair's_order": {"agree": 1, "disagree": 0}, "mean_difference": 0.03, "mean_absolute_difference_as_percent_of_the_mean_size": 8.4, "mean_absolute_difference_in_changes_between_members_as_percent_of_their_mean_size": 19.5}, "RPBE against r²SCAN": {"on_each_member's_sign": {"agree": 2, "disagree": 0}, "on_each_pair's_order": {"agree": 1, "disagree": 0}, "mean_difference": 0.15, "mean_absolute_difference_as_percent_of_the_mean_size": 10.5, "mean_absolute_difference_in_changes_between_members_as_percent_of_their_mean_size": 22.8}}}]}